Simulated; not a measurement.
{"formula": "VS4At", "space_group": "P-1", "property": "Bader charges", "method": {"name": "r²SCAN+rVV10, with Bader's analysis of the density", "program": "our DFT code", "known_error": "In our tests on over 100 crystals, our DFT code's and VASP's mean charges of an element differed by 0.01 e in the median, and by about 0.3 e at most, in perchlorates, where our DFT code's match a calculation with all the electrons."}, "notes": ["A Bader charge is not an oxidation state: in a salt it's usually smaller, and in an alloy it also counts how the atoms share the space.", "Our own script averages the atoms' charges, and gives any maximum of the density on a bond between two like atoms of a non-metal or metalloid to those atoms.", "Electrons between the atoms, as in an electride, count as an atom's unless the density has a maximum there.", "The values leave out spin–orbit coupling.", "The remaining notes are on the crystal's structure and ground state.", "Nearly all the compounds of At from which the hull is built are copies of like elements' compounds, so a missing competing phase is likelier than usual.", "Spin–orbit coupling, left out unless a result names it, is strong in At. In our r²SCAN tests it raised four astatides' formation energies by 0.2 eV per At atom, lowered KAtF₄'s by as much, and narrowed the astatides' gaps by up to 0.9 eV.", "Without a U, r²SCAN+rVV10 can turn an insulating sulfide or selenide with moments into a metal, as r²SCAN did GaV₄S₈ in our tests, though most such metals had no gap in HSE06 either.", "r²SCAN+rVV10 can give a metal moments that are too large, or that the real one lacks, and can choose the wrong order."], "values": {"mean_charges_e": {"V": 1.51, "S": -0.38, "At": 0.0}, "mean_basin_volumes_Å3": {"V": 8.7, "S": 25.1, "At": 46.0}}, "structure": {"cell": {"a": 6.1, "b": 6.782, "c": 8.003, "alpha": 97.91, "beta": 102.39, "gamma": 100.49}, "sites": [["V", "2i", 0.2505, 0.0005, 0.4994], ["S", "2i", 0.0153, 0.8358, 0.6682], ["S", "2i", 0.0828, 0.2831, 0.591], ["S", "2i", 0.423, 0.9625, 0.2529], ["S", "2i", 0.475, 0.7589, 0.5877], ["At", "2i", 0.2515, 0.4624, 0.0314]], "relaxed_in": "r²SCAN+rVV10", "starting_structure": "a guess, made by putting other elements into another crystal's structure, with its cell estimated from like compounds, by learned potentials and a fit to DFT's volumes"}, "ground_state": {"method": "r²SCAN+rVV10", "program": "our DFT code", "energy_above_hull_meV_per_atom": 24, "magnetic_order": "antiferromagnetic"}, "notes_on_the_results": {"notes": ["The remaining notes are on the crystal's structure and ground state.", "Spin–orbit coupling takes the ground state's density of states at the Fermi level from 0.23 to 0.18 per eV per atom."]}, "run_times": {"this_property": ["Our DFT code, r²SCAN+rVV10 single point with Bader charges (12 atoms, 320 k-points, spin-polarised): 3.8 min on 16 vCPUs (Intel Xeon)."]}}